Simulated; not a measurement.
{"formula": "Ta10Ge6C", "space_group": "P-31m", "property": "plasma frequency and Fermi velocity", "method": {"name": "r²SCAN", "program": "The DFT code and BoltzTraP2 26.3.1", "known_error": "In our tests on 28 metals, its plasma frequencies missed the measured ones by 13% in the median and were mostly too high, most of all in the magnets Fe and FeSn, at 1.7 and 2.6 times the measured."}, "notes": ["BoltzTraP2 interpolated the bands from 666 irreducible k-points. The sums over the Fermi surface are at 300 K, without spin–orbit coupling. The plasma frequency is Drude's, unscreened. All electrons are taken to have one mean free path λ, which isn't calculated. Correlations that make electrons heavier are left out."], "values": {"plasma_frequency_eV": 3.4, "rms_fermi_velocity_1e5_m_per_s": 3.84, "resistivity_times_mean_free_path_1e-16_ohm_m2": 17.4, "lowest_plasma_frequency_eV": 3.29, "highest_plasma_frequency_eV": 3.62, "resistivity_times_mean_free_path_along_best_axis_1e-16_ohm_m2": 15.9, "resistivity_times_mean_free_path_along_worst_axis_1e-16_ohm_m2": 18.2}, "structure": {"cell": {"a": 7.633, "c": 5.281}, "sites": [["Ta", "2c", "1/3", "2/3", 0], ["Ta", "2d", "1/3", "2/3", 0.5], ["Ta", "6k", 0.2384, 0, 0.2459], ["Ge", "6k", 0.399, 0, 0.7445], ["C", "1a", 0, 0, 0]], "relaxed_in": "r²SCAN", "starting_structure": "a guess, made by putting other elements into another crystal's structure, and relaxing or resizing it with learned potentials"}, "ground_state": {"method": "r²SCAN", "program": "dft", "energy_above_hull_meV_per_atom": 0, "magnetic_order": "none"}, "notes_on_the_results": {"notes": ["The plasma frequency is 3.29 eV in the ab plane and 3.62 along c, with a root mean square of 3.40. On their own k-mesh, these sums have 0.47 states per eV and atom at the Fermi level.", "The resistivity times λ is 18.2 × 10⁻¹⁶ Ω m² in the ab plane and 15.9 along c, with a harmonic mean of 17.4."]}, "run_times": {"this_property": ["r²SCAN single point with band energies, 7 runs (17 atoms, 200 k-points): from 12 s (bands at 44 k-points) to 46 s (bands at 666 k-points) on 16 vCPUs (AMD EPYC), summing to 3.0 min.", "BoltzTraP2, band interpolation and Boltzmann transport, 4 runs (17 atoms): from 2 s (7 bands, 44 irreducible k-points) to 6 s (8 bands, 666 irreducible k-points) on 4 vCPUs (Intel Xeon), summing to 14 s.", "Together these used 49 vCPU-minutes."]}}